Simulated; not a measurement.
{"property": "local vibrational modes of a defect", "host": "Hf₀.₅Zr₀.₅O₂ in hafnia's polar orthorhombic form, with Hf and Zr in alternate (001) planes", "formula": "HfZrO4", "defect": "C on a site of O paired with La on a site of Hf", "symbol": "C_O–La_Hf", "charge": "-1", "space_group_of_the_host": "Pc", "series": ["Local modes of C on a site of O paired with another defect, in Hf₀.₅Zr₀.₅O₂ in hafnia's polar orthorhombic form, with Hf and Zr in alternate (001) planes", "Local modes of C_O–La_Hf in Hf₀.₅Zr₀.₅O₂ in hafnia's polar orthorhombic form, with Hf and Zr in alternate (001) planes, by charge", "Local modes of C_O–La_Hf(-1) across hosts"], "method": "Every value is calculated by DFT, and not measured, in the plane-wave PAW program VASP 6.6.1, and is in the meta-GGA r²SCAN unless it's under another method's name. The cell has 96 sites, on the lattice of r²SCAN in our DFT code, with one mean-value k-point, a cutoff of 500 eV and the PAW files C_GW_new, Hf_sv_GW, La_GW, O_GW_new and Zr_sv_GW. Its charge has a uniform background, and its forces no correction for that. Each run began with a rough one in PBEsol, from neutral atoms, whose mismatch in charge can set off a BRMIX warning there. The form and spin that it starts from were the lowest at this charge in HSE06, in a search of many sites, shapes and spins in our DFT code, on an earlier build, in which this charge is stable for some Fermi levels. That leaves out states whose carrier spreads into the host's bands. Such a search misses a lower form in about 4% of cases. r²SCAN relaxed that start, and moved the light atom (C#1) by ±0.02 Å along three axes. The other force constants began as the perfect supercell's in r²SCAN, with guessed springs for new bonds. Those that a local mode needs were then calculated, by further moves along it, until at least 95% of it lay along calculated moves. That analysis is by our own code. To compare methods, the screened hybrid HSE06 and the GGAs PBEsol and RPBE were each set to relax the defect in that cell, and to move it there along the highest of those modes, up to three (only the highest of a degenerate set), allowing for a small change in their shape. All keep that one lattice. Each method's own would change its values. There is no dispersion term, spin–orbit coupling, temperature or zero-point expansion of the lattice.", "lab_check": "For modes of heavier atoms, r²SCAN passed a check against 45 measured lines in semiconductors, with none in an oxide. It found no mode for one. Its harmonic values of the rest were 2.0% off on average and 9% at worst, and its changes between defects in one host were 8% off, with the right sign in 269 of the 270 that were over 3%. HSE06 was about 2% off, and PBEsol and RPBE 3 to 4% too low. Over both H and heavier atoms, 45 isotope shifts were 4.6% off. Most of the measured lines were read in abstracts, reviews and tables, and no mode in a gap of the host's bands was among them.", "known_error": "In 95 defects in oxides, nitrides and other crystals with wide gaps, a cell of about twice this size changed local modes by 0.5% on average and 2.6% at most, but for one that relaxed otherwise. A 2×2×2 k-mesh changed those of about 120 defects by 0.2% on average and 3% at most. Harder PAW files at 950 eV changed 115 defects' modes by 0.5% on average and 7% at most. Moving every atom changed three defects' by at most 0.2%. A mode near a band's edge can count as local in one cell and not in another, and one can be missed if it's weakly localised, above all in a gap, or if it lies mostly on a displaced neighbour. Under 1,000 cm⁻¹ HSE06's values, which come from its forces, are now and then rough. ", "definitions": "A local mode here lies outside the perfect crystal's phonon bands (over 1% above their top, or in a gap and 2.5% clear of them), and has at least 30% of its kinetic energy on the light atoms and their neighbours. The defect's other atoms may have modes of their own, which are given apart, and only where they were calculated and lie over 2% above the bands. The point group is that of the atoms within about 3 Å of the defect, to 0.05 Å. Modes that it makes degenerate are given as one, at their mean, since the cell's shape and its k-points can split them, and can lower the point group too. Wavenumbers are harmonic unless they're called anharmonic, and are for each element's commonest isotope. Whether a mode shows in infrared absorption or Raman scattering isn't calculated. A light atom's force constants and own wavenumbers are with every other atom held, along its three principal axes, and aren't lines of a spectrum. Its quartiles are those of the wavenumbers among which its kinetic energy along that axis is shared once all atoms move. Inside the host's bands these are rough, since they rest mostly on the perfect crystal's force constants, and are no sharp lines. A small v is a vacancy.", "structure_in_r²SCAN": {"shape": "One C lies 0.73 Å from a 4-fold site of O, with 1 O at 1.55 Å, 1 Hf at 2.12 Å, 2 Zr at 2.12 to 2.36 Å and 1 La at 2.47 Å. One La lies on a 7-fold site of Hf, with 7 O at 2.29 to 2.81 Å and 1 C at 2.47 Å. Those two atoms are 2.47 Å apart.", "point_group": "C1", "atoms_Å": {"C#1": "0.000 0.000 0.000", "O#2": "-0.559 -1.371 0.464", "Zr#3": "1.486 -0.799 1.281", "Hf#4": "-1.184 -0.710 -1.614", "Zr#5": "-1.409 1.561 1.075", "La#6": "1.376 1.616 -1.262"}, "largest_force_left_eV/Å": 0.005}, "electrons_in_r²SCAN": {"net_spin_μB": 0, "least_gap_within_one_spin_at_the_k_point_eV": 2.57, "energies_of_other_net_spins_above_it_unrelaxed_eV": {"2 μB": 2.33}}, "top_of_the_host's_phonon_bands_in_r²SCAN": "784 cm⁻¹, from the force constants of a perfect cell of 144 sites. Those lack the long-range field of the longest longitudinal optical waves, which may lie higher, or in a gap. Without that field a gap among the optical bands can also close, and a mode in it then isn't listed.", "local_modes": [{"r²SCAN_wavenumber_cm⁻¹": 862, "degeneracy": 1, "lies": "10% above the host's phonon bands", "motion": "C#1 moves to and fro between Zr#3 and Hf#4, lengthening one distance as it shortens the other: an asymmetric stretch.", "shares_of_its_kinetic_energy": {"C#1": 0.85}, "moves_for_a_longest_of_1": {"C#1": "-0.68 0.01 -0.74", "Zr#3": "0.04 -0.01 0.03"}, "changes_of_bonds_with_those_moves": {"C#1–Zr#3": 0.98, "C#1–Hf#4": -0.96}, "isotopes_in_r²SCAN": [{"change": "¹³C in place of ¹²C at C#1", "wavenumber_cm⁻¹": 834, "shift_cm⁻¹": -28.2}], "by_method_cm⁻¹": {"r²SCAN": 862, "HSE06": 871, "PBEsol": 841, "RPBE": 851}, "methods'_range_as_%_of_their_mean": 3.5}], "light_atoms_in_r²SCAN": [{"atom": "C#1", "neighbours_Å": {"O#2": 1.552, "Zr#3": 2.119, "Hf#4": 2.124, "Zr#5": 2.361, "La#6": 2.47}, "principal_axes": [{"axis": "-0.68 0.01 -0.74", "force_constant_eV/Å²": 29.9, "own_wavenumber_cm⁻¹": 823, "quartiles_cm⁻¹": [860, 860, 860]}, {"axis": "-0.31 -0.91 0.27", "force_constant_eV/Å²": 15.9, "own_wavenumber_cm⁻¹": 599, "quartiles_cm⁻¹": [410, 670, 730]}, {"axis": "-0.67 0.41 0.62", "force_constant_eV/Å²": 11.4, "own_wavenumber_cm⁻¹": 507, "quartiles_cm⁻¹": [450, 510, 570]}]}], "bonds_by_method_Å": {"C#1–O#2": {"r²SCAN": 1.552, "HSE06": 1.537, "PBEsol": 1.528, "RPBE": 1.556}}, "host_crystal": {"primitive_cell_Å": ["0.0000 5.0511 0.0000", "-0.0077 0.0000 5.0781", "5.2654 0.0000 -0.0080"], "supercell_matrices": {"96 sites": [[0, 0, 2], [1, 2, 0], [-2, 0, 1]]}}, "run_times": ["r²SCAN relaxation, force constants and local modes, in VASP, in the small cell (96 atoms): 2,267 s on 16 vCPUs (AMD EPYC).", "HSE06 relaxation and displacements, in VASP, in the small cell (96 atoms): 7,151 s on 32 vCPUs (AMD EPYC).", "PBEsol relaxation and displacements, in VASP, in the small cell (96 atoms): 988 s on 16 vCPUs (Intel Xeon).", "RPBE relaxation and displacements, in VASP, in the small cell (96 atoms): 1,731 s on 16 vCPUs (Intel Xeon).", "r²SCAN single point at another spin, in VASP, in the small cell (96 atoms): 495 s on 16 vCPUs (AMD EPYC)."]}